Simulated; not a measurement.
{"formula": "Ti2MnFe3", "space_group": "R-3m", "property": "Bader charges", "method": {"name": "r²SCAN, with Bader's analysis of the density", "program": "our DFT code", "known_error": "In our tests on over 100 crystals, our DFT code's and VASP's mean charges of an element differed by 0.01 e in the median, and by about 0.3 e at most, in perchlorates, where our DFT code's match a calculation with all the electrons."}, "notes": ["A Bader charge is not an oxidation state: in a salt it's usually smaller, and in an alloy it also counts how the atoms share the space.", "Our own script averages the atoms' charges, and gives any maximum of the density on a bond between two like atoms of a non-metal or metalloid to those atoms.", "Electrons between the atoms, as in an electride, count as an atom's unless the density has a maximum there.", "The remaining notes are on the crystal's structure and ground state.", "r²SCAN can give a metal moments that are too large, or that the real one lacks, and can choose the wrong order."], "structure": {"cell": {"a": 4.806, "c": 12.108}, "sites": [["Ti", "6c", 0, 0, 0.3755], ["Mn", "3a", 0, 0, 0], ["Fe", "9d", 0.5, 0, 0.5]], "relaxed_in": "r²SCAN", "starting_structure": "a guess, made by putting other elements into a known structure and scaling its cell"}, "values": {"mean_charges_e": {"Ti": 1.25, "Mn": -0.42, "Fe": -0.69}, "mean_basin_volumes_Å3": {"Ti": 11.1, "Mn": 14.3, "Fe": 14.7}}, "ground_state": {"method": "r²SCAN", "program": "our DFT code", "energy_above_hull_meV_per_atom": 0, "magnetic_order": "ferrimagnetic"}, "run_times": {"this_property": ["Our DFT code, r²SCAN single point with Bader charges (6 atoms, 10×10×10 k-mesh, spin-polarised): 93 s on 4 vCPUs (Intel Xeon)."]}}